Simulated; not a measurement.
{"title": "Native point defects in CuAl2", "crystal": {"formula": "CuAl2", "structure": "θ phase", "space group": "I4/mcm (140)", "r²SCAN conventional cell's edges in Å, and its angles": [6.002, 6.002, 4.799, 90.0, 90.0, 90.0]}, "method": "Plane-wave PAW DFT in our DFT code, in a periodic cell of 96 sites, at the perfect crystal's lattice at 0 K, with no spin–orbit coupling or zero-point energy. The learned potential PET-MAD proposed the starting structures, and gives none of the values. Structures and vibrations are r²SCAN's, without spin, with 0.25 eV of Gaussian smearing and k-points about 0.26 Å⁻¹ apart. Energies are single points on an interpolated mesh that is three times as fine, extrapolated from 0.15 eV of smearing to none, each with a search for lower electronic and magnetic states at 0.37 Å⁻¹. PBEsol and RPBE take those structures, scaled to their own volumes of the crystal. The smooth cutoff's middle is 450 eV in r²SCAN and 360 eV in the others. Each energy is corrected to zero pressure, by r²SCAN's stress and bulk modulus. The vibrations of 1 higher form were run separately, in 3 minutes on an H100, and aren't among its listed runs.", "lab_check": "This method missed its lab check. The main method differed from the measured values of 12 energies of vacancies' formation and migration by 12% on average; 5 elements' activation energies of self-diffusion by 3% on average; 5 elements' diffusion coefficients at high temperatures by a factor of 6.9 on average (all too low); 7 tracers' activation energies in compounds by 27% on average (5 too high); and 4 tracers' diffusion coefficients in compounds by a factor of 110 on average (all too low). Those are in Al, Co, Cu, Mo, MoSi2, Ni2Si, Ni3Al, NiAl, TiAl and W, and we found no firm value for Ru, Rh or Ir. Only the compounds' tracers were outside our limits. Compounds were taken as exactly stoichiometric, though a slight excess of one element can move their energies by more than these misses.", "our_tests": "In r²SCAN, in five or six crystals of high symmetry, cells of over twice the size moved 24 single defects' formation energies by 2% on average (0.13 eV at most), and 10 vacancies' barriers by 2% (0.08 eV). One of those cells' 9 searches for an interstitial missed its lowest form, by 0.2 eV. Denser k-points moved such energies by under 1% on average, and prefactors by up to threefold. A second search, on another potential, repeated 20 of 20 defects' barriers, and VASP's single points differed on 13 by under 1% on average (0.04 eV at most). A search can still miss a lower form or route. ", "about": "Defects are dilute and in equilibrium, which a real film may be far from at 400 °C or less. All methods take their entropies from r²SCAN's classical harmonic vibrations, with any under 1.0 THz raised to that, and with an even thermal expansion to first order. Electrons' and spins' entropies are left out. A compound's formation energies are effective ones: the slope of the Arrhenius plot of a defect's number at 300 °C, at a fixed composition, which is about zero for the defect that holds an excess. An excess of either element is held in solution, though a real crystal may shed it as another phase. Lengths are in Å, volumes in Å³, charges in e and moments in μB. Bader charges are rough, and are left out where the program found their basins unstable.", "search": "Each unlike site's vacancy or antisite was shaken, and an extra atom was tried in the holes and as dumbbells. DFT relaxed the lowest few of each. A compound's vacancy may fall lower by taking in an atom of the other element, which isn't sought here.", "supercell": [[0.0, 12.0034, 0.0], [-12.0034, 0.0, 0.0], [-6.0017, 6.0017, 9.5986]], "perfect crystal, in r²SCAN": {"Al": {"mean Bader charge": 1.05, "mean Bader volume": 11.2}, "Cu": {"mean Bader charge": -2.1, "mean Bader volume": 20.8}}, "sets of far-apart defects that keep the composition, eV": {"the vacancies of one formula unit": {"r²SCAN": 3.28, "PBEsol": 3.53, "RPBE": 3.06}, "one antisite of each kind": {"r²SCAN": 1.36, "PBEsol": 1.37, "RPBE": 1.15}, "Cu's vacancy and interstitial": {"r²SCAN": 2.07, "PBEsol": 2.05, "RPBE": 1.79}, "Al's vacancy and interstitial": {"r²SCAN": 3.43, "PBEsol": 3.55, "RPBE": 2.96}}, "defects": [{"defect": "Al vacancy", "stoichiometric": {"effective formation energy, eV": {"r²SCAN": 1.22, "PBEsol": 1.35, "RPBE": 1.14}, "log10 of its share of the sites at 400 °C": {"r²SCAN": -8.5, "PBEsol": -9.5, "RPBE": -8.0}}, "0.2 at.% more Al": {"effective formation energy, eV": {"r²SCAN": 1.45, "PBEsol": 1.58, "RPBE": 1.34}, "log10 of its share of the sites at 400 °C": {"r²SCAN": -9.2, "PBEsol": -10.2, "RPBE": -8.4}}, "0.2 at.% more Cu": {"effective formation energy, eV": {"r²SCAN": 0.99, "PBEsol": 1.12, "RPBE": 0.95}, "log10 of its share of the sites at 400 °C": {"r²SCAN": -7.9, "PBEsol": -8.8, "RPBE": -7.6}}, "r²SCAN relaxation volume": -3.2, "in r²SCAN": {"parts": [{"part": "Al vacancy", "neighbours": {"Cu": "4 at 2.59", "Al": "1 at 2.74, 2 at 2.75, 4 at 3.06, 2 at 3.16, 2 at 3.19"}, "neighbours in the perfect cell": {"Cu": "4 at 2.56", "Al": "1 at 2.70, 2 at 2.85, 4 at 3.07, 4 at 3.19"}, "neighbours' mean Bader charges": {"Cu": -1.86, "Al": 1.06}}]}, "structure": {"elements, in order": "Al63Cu32", "positions": [[-3.9569, 11.0473, 2.3969], [-3.94, 0.9627, 0.0003], [-5.0375, 2.0608, 2.3998], [-11.0299, 3.9625, -0.0003], [-9.9653, 11.0408, 2.3882], [-9.9622, 0.9559, 0.0001], [-11.031, 2.0375, 2.4037], [-8.0518, 6.9682, 2.4111], [-6.9453, 14.0607, 4.7855], [-6.9414, 3.9649, 2.3992], [-8.045, 5.0542, 4.8031], [-5.0408, 9.9759, 0.0], [-3.9974, 5.0048, 2.3215], [-3.9951, 6.9387, -0.0003], [-5.0621, 8.0587, 2.4095], [-2.0598, 6.9425, 2.4121], [-12.9563, 14.0513, 4.7992], [-12.9473, 3.9406, 2.4092], [-14.0501, 5.0522, 4.7938], [-11.0506, 9.955, -0.0002], [-9.9579, 5.0462, 2.3972], [-9.9692, 6.9518, -0.0004], [-11.0437, 8.044, 2.3997], [-11.0343, 9.9719, 4.7844], [-9.9589, 5.0455, 7.2019], [-9.9499, 6.9593, 4.7954], [-11.0391, 8.0625, 7.1987], [-8.0696, 12.9364, 2.4267], [-6.9549, 8.0491, 4.799], [-6.9652, 9.975, 2.4035], [-8.0487, 11.054, 4.8047], [-5.0467, 9.9574, 4.7993], [-15.9668, 5.039, 7.2108], [-3.9503, 6.9553, 4.7938], [-5.029, 8.0388, 7.1948], [-2.0342, 12.9537, 2.4113], [-12.9474, 8.0586, 4.8138], [-12.9623, 9.9624, 2.3999], [-14.0469, 11.0559, 4.7957], [-14.0537, 12.9701, 7.1873], [-6.9841, 2.0188, -0.0002], [-12.9436, 9.967, 7.1991], [-8.0392, 5.0627, -0.0001], [-11.0481, 3.9561, 4.7993], [-10.0003, 11.0051, 7.2779], [-9.9521, 12.9573, 4.8047], [-11.064, 14.0607, 7.1889], [-8.0625, 12.9435, 7.1864], [-0.9312, 2.041, -0.0002], [-6.9454, 9.9421, 7.1892], [-2.0627, 5.0065, -0.0001], [-5.0326, 3.9697, 4.8147], [-15.9599, 11.0477, 7.2012], [-3.9483, 12.9611, 4.8035], [-5.0418, 14.0456, 7.1987], [-14.0719, 6.9342, 7.1722], [-6.9617, 8.0709, 0.0001], [-12.967, 15.9773, 7.1951], [-8.0467, 11.0434, 0.0001], [-8.0358, 6.9515, 7.1871], [-0.956, 8.0467, -0.0004], [-6.9604, 15.9639, 7.1985], [-2.0504, 11.0362, -0.0005], [-6.0029, 12.0208, 1.2018], [-5.9946, 12.0149, 3.6017], [-12.002, 11.9972, 1.1989], [-11.9979, 12.0051, 3.6022], [-8.9909, 3.0077, 3.6016], [-8.9985, 15.003, 5.9992], [-6.0302, 6.0273, 1.1974], [-5.9942, 6.0041, 3.5943], [-2.9984, 3.0086, 3.5943], [-15.0025, 15.0101, 5.9962], [-12.0193, 5.9943, 1.1991], [-12.0047, 6.0058, 3.5994], [-11.9964, 6.0133, 5.9972], [-12.0051, 6.0201, 8.3975], [-9.0012, 9.0084, 3.6026], [-8.9999, 9.0103, 6.0043], [-5.9958, 6.0031, 5.9961], [-6.0002, 5.9956, 8.3994], [-2.9968, 9.0012, 3.5995], [-14.9931, 9.009, 5.997], [-14.9867, 9.0012, 8.3974], [-8.9853, 2.9999, 1.2016], [-11.996, 12.0057, 6.004], [-12.0328, 12.0298, 8.4011], [-8.9758, 8.9715, 8.4009], [-2.9749, 2.9706, 1.1975], [-6.0032, 12.0074, 5.999], [-6.0182, 11.996, 8.399], [-15.0103, 15.0057, 8.3996], [-9.0086, 9.0038, 1.1993], [-9.0102, 14.988, 8.3993], [-3.0083, 8.9861, 1.1992]]}}, {"defect": "Cu vacancy", "stoichiometric": {"effective formation energy, eV": {"r²SCAN": 0.84, "PBEsol": 0.84, "RPBE": 0.77}, "log10 of its share of the sites at 400 °C": {"r²SCAN": -5.6, "PBEsol": -5.6, "RPBE": -5.1}}, "0.2 at.% more Al": {"effective formation energy, eV": {"r²SCAN": 0.39, "PBEsol": 0.38, "RPBE": 0.39}, "log10 of its share of the sites at 400 °C": {"r²SCAN": -4.2, "PBEsol": -4.2, "RPBE": -4.2}}, "0.2 at.% more Cu": {"effective formation energy, eV": {"r²SCAN": 1.3, "PBEsol": 1.3, "RPBE": 1.16}, "log10 of its share of the sites at 400 °C": {"r²SCAN": -6.9, "PBEsol": -6.9, "RPBE": -5.9}}, "r²SCAN relaxation volume": -5.7, "in r²SCAN": {"parts": [{"part": "Cu vacancy", "neighbours": {"Cu": "2 at 2.34", "Al": "8 at 2.51"}, "neighbours in the perfect cell": {"Cu": "2 at 2.40", "Al": "8 at 2.56"}, "neighbours' mean Bader charges": {"Cu": -2.57, "Al": 0.83}}]}, "structure": {"elements, in order": "Al64Cu31", "positions": [[-5.0502, 3.949, -0.0057], [-4.0064, 11.0607, 2.3851], [-4.007, 0.9423, 0.0142], [-5.0595, 1.9945, 2.3861], [-11.0484, 3.9519, -0.0003], [-9.9491, 11.0532, 2.4051], [-9.951, 0.9518, -0.006], [-11.0409, 2.0409, 2.3978], [-8.0424, 6.9642, 2.3977], [-6.9565, 14.0323, 4.7859], [-6.9523, 3.9477, 2.4053], [-8.0533, 5.0492, 4.8028], [-5.0598, 10.0068, 0.0135], [-3.9613, 5.039, 2.3979], [-3.9612, 6.9642, 0.0021], [-5.0506, 8.0549, 2.4053], [-2.0496, 6.9565, 2.4002], [-12.9556, 14.0555, 4.8031], [-12.9585, 3.9521, 2.4004], [-14.0455, 5.0431, 4.8008], [-11.0407, 9.9635, 0.0023], [-9.9537, 5.0464, 2.4], [-9.9536, 6.9565, -0.0003], [-11.048, 8.0511, 2.4001], [-11.0511, 9.9517, 4.8026], [-9.974, 5.0472, 7.213], [-9.9611, 6.96, 4.8007], [-11.0491, 8.0309, 7.213], [-7.9957, 12.9459, 2.3854], [-6.9475, 8.0608, 4.7986], [-6.9442, 10.0084, 2.3851], [-8.0307, 11.0487, 4.7857], [-5.0468, 9.974, 4.7855], [-15.9464, 5.0559, 7.1994], [-3.9498, 6.9541, 4.8028], [-5.0493, 8.0536, 7.1947], [-2.0535, 12.9542, 2.4059], [-12.962, 8.0436, 4.8004], [-12.966, 9.9631, 2.3974], [-14.0622, 11.0576, 4.7985], [-14.055, 12.9559, 7.1949], [-6.9431, 1.9972, 0.0133], [-12.9491, 9.9445, 7.1991], [-8.0418, 5.0388, 0.002], [-11.0447, 3.9595, 4.8005], [-9.9518, 11.0509, 7.1952], [-9.944, 12.9492, 4.7987], [-11.0574, 14.0622, 7.1994], [-8.0441, 12.9614, 7.198], [-0.9626, 2.0407, 0.0023], [-6.9601, 9.961, 7.1981], [-2.0498, 5.0465, -0.0001], [-5.0562, 3.9424, 4.799], [-15.9626, 11.0451, 7.1978], [-3.9726, 12.958, 4.7858], [-5.0435, 14.0458, 7.1982], [-14.0328, 6.9564, 7.2128], [-6.9534, 8.0545, -0.0057], [-12.9578, 15.9753, 7.2131], [-7.9987, 11.0617, 0.0133], [-8.0606, 6.9476, 7.1993], [-0.9549, 8.0514, -0.0002], [-6.9542, 15.9537, 7.1954], [-2.0539, 11.0528, -0.0057], [-6.0012, 12.0021, 3.5424], [-12.0039, 12.0036, 1.1999], [-12.0031, 12.0035, 3.6022], [-9.0033, 2.9971, 3.6001], [-9.0015, 15.0054, 5.9993], [-6.0017, 6.0017, 1.1998], [-6.0017, 6.0015, 3.6022], [-3.0049, 3.0018, 3.6005], [-15.0031, 15.0035, 5.9994], [-12.0033, 6.0018, 1.1999], [-12.0033, 6.0016, 3.5996], [-12.0034, 6.0017, 6.0056], [-12.0042, 6.0012, 8.4571], [-8.9991, 9.0014, 3.6001], [-9.0037, 9.0037, 5.9992], [-6.0015, 6.0019, 5.999], [-6.0021, 6.0019, 8.3959], [-2.9995, 9.0058, 3.6], [-15.0053, 9.0018, 5.9988], [-15.0008, 9.0036, 8.3976], [-8.9899, 2.9879, 1.1995], [-12.0033, 12.0035, 5.9991], [-12.0034, 12.0035, 8.3959], [-9.0016, 8.9988, 8.3982], [-3.0134, 2.9883, 1.2002], [-6.0015, 12.0035, 5.9937], [-6.0017, 12.0032, 8.3991], [-15.0057, 15.0072, 8.3981], [-8.9897, 9.0154, 1.1998], [-9.0059, 15.0031, 8.3982], [-3.0133, 9.0152, 1.1999]]}}, {"defect": "Al on Cu's site", "stoichiometric": {"effective formation energy, eV": {"r²SCAN": 0.68, "PBEsol": 0.68, "RPBE": 0.57}, "log10 of its share of the sites at 400 °C": {"r²SCAN": -4.8, "PBEsol": -4.8, "RPBE": -4.0}}, "0.2 at.% more Al": {"effective formation energy, eV": {"r²SCAN": 0.0, "PBEsol": 0.0, "RPBE": 0.0}, "log10 of its share of the sites at 400 °C": {"r²SCAN": -2.7, "PBEsol": -2.7, "RPBE": -2.7}}, "0.2 at.% more Cu": {"effective formation energy, eV": {"r²SCAN": 1.36, "PBEsol": 1.37, "RPBE": 1.15}, "log10 of its share of the sites at 400 °C": {"r²SCAN": -6.8, "PBEsol": -6.8, "RPBE": -5.2}}, "r²SCAN relaxation volume": 7.6, "in r²SCAN": {"parts": [{"part": "Al on Cu's site", "neighbours": {"Cu": "2 at 2.37", "Al": "8 at 2.67"}, "Bader charge": 0.2, "Bader volume": 14.1}]}, "structure": {"elements, in order": "Al65Cu31", "positions": [[-5.0311, 3.9685, -0.0006], [-3.86, 11.0177, 2.4451], [-3.8596, 0.9852, -0.0459], [-5.0165, 2.1425, 2.4452], [-11.0595, 3.9591, -0.0032], [-9.971, 11.0322, 2.4001], [-9.9704, 0.9704, -0.0007], [-11.0564, 2.0477, 2.4045], [-8.0492, 6.9491, 2.4049], [-6.9501, 14.0541, 4.7905], [-6.9725, 3.9689, 2.4003], [-8.052, 5.0604, 4.8036], [-5.0161, 9.8617, -0.0455], [-3.954, 5.0545, 2.4044], [-3.9541, 6.9492, -0.0054], [-5.0307, 8.0349, 2.3999], [-2.0425, 6.9454, 2.4029], [-12.9449, 14.0538, 4.8036], [-12.9474, 3.9594, 2.4029], [-14.045, 5.0492, 4.8127], [-11.0558, 9.9558, -0.0052], [-9.9607, 5.058, 2.4029], [-9.9608, 6.9452, -0.0031], [-11.0594, 8.0439, 2.4029], [-11.0622, 9.9528, 4.8036], [-9.953, 5.053, 7.2075], [-9.9616, 6.9544, 4.8129], [-11.055, 8.0523, 7.2076], [-8.1446, 12.9881, 2.4459], [-6.9615, 8.0491, 4.8068], [-6.9868, 9.8612, 2.445], [-8.0519, 11.0547, 4.7903], [-5.0532, 9.9533, 4.7905], [-15.9578, 5.0417, 7.1917], [-3.951, 6.943, 4.8035], [-5.0604, 8.0522, 7.1947], [-2.0333, 12.974, 2.4001], [-12.9563, 8.0432, 4.8127], [-12.9507, 9.9557, 2.4049], [-14.0507, 11.0436, 4.8068], [-14.0539, 12.9446, 7.1948], [-6.9868, 2.1421, -0.0455], [-12.9635, 9.9565, 7.1917], [-8.0493, 5.0543, -0.0049], [-11.0508, 3.96, 4.8125], [-9.9529, 11.0621, 7.1949], [-9.9566, 12.9632, 4.8067], [-11.0434, 14.0505, 7.1914], [-8.0433, 12.9562, 7.1852], [-0.9471, 2.0477, -0.005], [-6.9543, 9.9616, 7.1855], [-2.0428, 5.0583, -0.0032], [-5.0418, 3.9549, 4.8064], [-15.9633, 11.0508, 7.1854], [-3.9517, 12.9519, 4.7902], [-5.0488, 14.0449, 7.1856], [-14.0535, 6.9503, 7.2078], [-6.972, 8.035, -0.0006], [-12.952, 15.9547, 7.2074], [-8.1437, 11.0179, -0.0455], [-8.0485, 6.9618, 7.1915], [-0.9435, 8.0442, -0.0034], [-6.9429, 15.9545, 7.1945], [-2.0329, 11.0325, -0.0008], [-6.0017, 12.0036, 1.2004], [-6.0028, 12.0041, 3.5683], [-12.0036, 12.0032, 1.1998], [-12.0037, 12.0033, 3.6022], [-9.0117, 3.0256, 3.608], [-8.9957, 15.0106, 5.999], [-6.0017, 6.0019, 1.1998], [-6.0016, 6.0022, 3.6021], [-2.9765, 3.0096, 3.6079], [-14.9977, 14.9976, 5.9991], [-12.0033, 6.0015, 1.1998], [-12.0034, 6.0019, 3.6056], [-12.0032, 6.0016, 6.0113], [-12.0031, 6.0014, 8.4302], [-9.027, 8.9938, 3.608], [-9.0094, 9.0092, 5.9991], [-6.0015, 6.0018, 5.9991], [-6.0016, 6.0015, 8.396], [-2.9925, 8.9783, 3.6079], [-15.0107, 8.9957, 5.9992], [-15.0287, 9.0113, 8.3904], [-9.0171, 3.0149, 1.2], [-12.0035, 12.0034, 5.9991], [-12.0033, 12.0035, 8.3961], [-8.9935, 9.027, 8.3902], [-2.9861, 3.0158, 1.1997], [-6.0015, 12.0032, 5.9872], [-6.002, 12.0036, 8.3927], [-15.0127, 14.9794, 8.3903], [-9.0172, 8.9875, 1.1999], [-8.9782, 14.9958, 8.3901], [-2.9852, 8.9874, 1.1996]]}}, {"defect": "Cu on Al's site", "stoichiometric": {"effective formation energy, eV": {"r²SCAN": 0.69, "PBEsol": 0.69, "RPBE": 0.58}, "log10 of its share of the sites at 400 °C": {"r²SCAN": -4.7, "PBEsol": -4.7, "RPBE": -4.0}}, "0.2 at.% more Al": {"effective formation energy, eV": {"r²SCAN": 1.37, "PBEsol": 1.37, "RPBE": 1.15}, "log10 of its share of the sites at 400 °C": {"r²SCAN": -6.8, "PBEsol": -6.8, "RPBE": -5.2}}, "0.2 at.% more Cu": {"effective formation energy, eV": {"r²SCAN": 0.0, "PBEsol": 0.0, "RPBE": 0.0}, "log10 of its share of the sites at 400 °C": {"r²SCAN": -2.7, "PBEsol": -2.7, "RPBE": -2.7}}, "r²SCAN relaxation volume": -4.0, "in r²SCAN": {"parts": [{"part": "Cu on Al's site", "neighbours": {"Cu": "4 at 2.57", "Al": "1 at 2.64, 2 at 2.73, 4 at 3.07, 2 at 3.12"}, "Bader charge": -0.33, "Bader volume": 15.2}]}, "structure": {"elements, in order": "Al63Cu33", "positions": [[-3.9568, 11.0415, 2.4], [-3.9454, 0.9523, -0.0001], [-5.0325, 2.0603, 2.3804], [-11.0355, 3.9588, -0.0001], [-9.9585, 11.0472, 2.3952], [-9.956, 0.9577, 0.0], [-11.0375, 2.0451, 2.3971], [-8.0567, 6.9598, 2.4037], [-6.9541, 14.0522, 4.793], [-6.9422, 3.97, 2.3802], [-8.0466, 5.0475, 4.8039], [-5.0445, 9.9703, 0.0], [-3.9981, 5.0043, 2.3254], [-3.984, 6.9354, 0.0002], [-5.0539, 8.0493, 2.4053], [-2.0737, 6.9292, 2.4036], [-12.9588, 14.0487, 4.7995], [-12.9568, 3.9485, 2.4053], [-14.0515, 5.0496, 4.7986], [-11.0539, 9.9517, 0.0001], [-9.9645, 5.0461, 2.4001], [-9.9757, 6.9609, -0.0001], [-11.0529, 8.0474, 2.4013], [-11.0396, 9.9662, 4.8069], [-9.9587, 5.0396, 7.1988], [-9.9567, 6.9574, 4.7951], [-11.0345, 8.0623, 7.2184], [-8.0467, 12.9594, 2.3901], [-6.9572, 8.0468, 4.7991], [-6.9577, 9.9685, 2.3972], [-8.05, 11.0513, 4.8002], [-5.0481, 9.9565, 4.7993], [-15.9601, 5.0455, 7.2039], [-3.9528, 6.9547, 4.7984], [-5.0358, 8.0469, 7.2014], [-2.0421, 12.9495, 2.4035], [-12.9561, 8.0501, 4.8059], [-12.9584, 9.9532, 2.4013], [-14.0484, 11.0495, 4.7951], [-14.0584, 12.9614, 7.195], [-6.8779, 2.1251, -0.0003], [-12.9443, 9.972, 7.2181], [-8.0504, 5.0573, -0.0001], [-11.0496, 3.9548, 4.7994], [-9.9999, 11.0055, 7.2733], [-9.9546, 12.9564, 4.8001], [-11.0554, 14.0508, 7.1935], [-8.0754, 12.9308, 7.1951], [-0.9332, 2.0383, -0.0002], [-6.9553, 9.9505, 7.1934], [-2.0663, 5.0179, 0.0003], [-5.0381, 3.9642, 4.792], [-15.9666, 11.0479, 7.1983], [-3.9553, 12.9594, 4.804], [-5.0511, 14.049, 7.1975], [-14.0486, 6.9577, 7.2088], [-6.9643, 8.0688, 0.0001], [-12.9592, 15.9702, 7.2014], [-8.0449, 11.0495, 0.0002], [-8.044, 6.9473, 7.1951], [-0.9563, 8.0464, 0.0001], [-6.9567, 15.9547, 7.1974], [-2.0412, 11.0302, -0.0003], [-6.0009, 12.0198, 1.197], [-5.9981, 12.0119, 3.5955], [-12.0014, 11.9976, 1.2004], [-11.9983, 12.0023, 3.6004], [-8.9944, 3.0047, 3.5956], [-9.0005, 14.9979, 5.9975], [-6.0317, 6.0267, 1.1965], [-6.0008, 6.0026, 3.598], [-2.9998, 3.0014, 3.5979], [-15.0053, 15.0093, 5.9982], [-12.0179, 5.9968, 1.2002], [-12.0102, 6.0039, 3.6013], [-11.9997, 6.0102, 6.0033], [-12.003, 6.0185, 8.4019], [-9.0039, 9.0075, 3.6006], [-9.0014, 9.0029, 6.0008], [-5.9964, 6.0005, 5.9982], [-5.9997, 5.9959, 8.3982], [-2.9986, 8.9965, 3.6011], [-14.9961, 9.0064, 6.0031], [-14.9879, 9.0035, 8.4017], [-8.9861, 3.0015, 1.1969], [-12.0024, 12.0043, 6.0006], [-12.0334, 12.0285, 8.4021], [-8.9773, 8.9718, 8.4022], [-2.9758, 2.9701, 1.1964], [-6.0087, 12.0057, 5.9973], [-6.0166, 11.9985, 8.3986], [-15.0099, 15.006, 8.3982], [-9.0084, 9.0043, 1.2006], [-9.0077, 14.9898, 8.3987], [-3.0059, 8.9883, 1.2], [-5.0093, 3.9931, -0.0008]]}}, {"defect": "Al on Cu's site and Cu interstitial, which the Al interstitial can turn into", "stoichiometric": {"effective formation energy, eV": {"r²SCAN": 1.56, "PBEsol": 1.55, "RPBE": 1.29}, "log10 of its share of the sites at 400 °C": {"r²SCAN": -9.1, "PBEsol": -9.0, "RPBE": -7.1}}, "0.2 at.% more Al": {"effective formation energy, eV": {"r²SCAN": 1.33, "PBEsol": 1.32, "RPBE": 1.1}, "log10 of its share of the sites at 400 °C": {"r²SCAN": -8.4, "PBEsol": -8.4, "RPBE": -6.7}}, "0.2 at.% more Cu": {"effective formation energy, eV": {"r²SCAN": 1.79, "PBEsol": 1.78, "RPBE": 1.48}, "log10 of its share of the sites at 400 °C": {"r²SCAN": -9.8, "PBEsol": -9.7, "RPBE": -7.5}}, "r²SCAN relaxation volume": 23.7, "in r²SCAN": {"parts": [{"part": "Al on Cu's site", "neighbours": {"Cu": "1 at 2.36, 1 at 2.38, 1 at 2.45", "Al": "1 at 2.65, 1 at 2.68, 4 at 2.70, 1 at 2.75, 1 at 2.87"}}, {"part": "Cu interstitial", "neighbours": {"Al": "1 at 2.26, 2 at 2.28, 1 at 2.45, 1 at 2.50, 1 at 2.53", "Cu": "1 at 2.52, 1 at 2.58, 1 at 2.59"}}], "the parts' distances from each other, from an antisite's lattice site": [2.51], "other atoms far off any site, with that distance": [["Al", 0.69]]}, "structure": {"elements, in order": "Al65Cu32", "positions": [[-5.0161, 4.0048, -0.0059], [-3.8039, 11.064, 2.5832], [-4.0513, 1.3551, -0.0464], [-5.0453, 2.1617, 2.4661], [-11.0415, 3.9709, -0.0033], [-9.9467, 11.0354, 2.4101], [-9.9291, 0.9622, 0.0018], [-11.0355, 2.0584, 2.4094], [-8.0911, 6.9075, 2.4757], [-6.9592, 14.0411, 4.789], [-6.9854, 3.9636, 2.4181], [-8.0531, 5.0563, 4.8119], [-5.4385, 9.4037, -0.1103], [-3.9561, 5.0714, 2.4181], [-3.9511, 6.9127, -0.0034], [-5.0403, 7.9997, 2.4326], [-2.0501, 6.9672, 2.3974], [-12.9345, 14.0657, 4.8005], [-12.9317, 3.9711, 2.4099], [-14.0498, 5.0581, 4.804], [-11.0334, 9.9622, -0.0069], [-9.9765, 5.0389, 2.4098], [-10.0001, 6.919, -0.0055], [-11.0686, 8.0225, 2.4199], [-11.0638, 9.9528, 4.803], [-9.9433, 5.0726, 7.1522], [-9.9624, 6.9494, 4.8167], [-11.0785, 8.0929, 7.1364], [-8.1058, 12.9833, 2.4359], [-6.9566, 8.05, 4.8092], [-7.0131, 9.8157, 2.4494], [-8.0451, 11.0565, 4.7812], [-5.0628, 9.939, 4.8107], [-15.9449, 5.0406, 7.1799], [-3.9479, 6.9424, 4.8143], [-5.0422, 8.064, 7.196], [-1.9731, 13.0327, 2.3928], [-12.9658, 8.0335, 4.8132], [-12.9168, 9.9316, 2.4634], [-14.0404, 11.037, 4.8212], [-14.0948, 12.9068, 7.1355], [-6.9489, 2.1124, -0.0215], [-12.9766, 9.9538, 7.1906], [-8.0736, 5.0196, -0.0014], [-11.0493, 3.9588, 4.8003], [-9.9508, 11.0858, 7.1784], [-9.9377, 12.9578, 4.7935], [-11.0446, 14.016, 7.1284], [-8.048, 12.9819, 7.1921], [-0.9276, 2.0688, -0.0101], [-6.9351, 9.9759, 7.1734], [-2.0252, 5.0811, -0.0046], [-5.0458, 3.9526, 4.8039], [-15.9792, 11.0308, 7.1817], [-3.9543, 12.9541, 4.7859], [-5.061, 14.0297, 7.1696], [-14.0391, 6.9438, 7.217], [-7.305, 7.7253, 0.0153], [-12.9805, 15.9363, 7.1615], [-8.1435, 10.9805, -0.0439], [-8.0188, 6.9986, 7.196], [-0.9637, 8.0506, 0.0001], [-6.9173, 15.9334, 7.141], [-1.6721, 10.8739, -0.0045], [-5.9599, 11.9056, 1.1988], [-5.9962, 11.9878, 3.561], [-11.9456, 12.0353, 1.2179], [-11.9855, 12.0101, 3.6094], [-9.0104, 3.0159, 3.6126], [-9.0002, 15.0151, 6.0036], [-6.0174, 5.9623, 1.214], [-6.0077, 5.9951, 3.6115], [-2.9763, 3.0229, 3.6106], [-15.0027, 14.9906, 5.9883], [-12.0145, 6.0113, 1.202], [-12.0109, 5.998, 3.6094], [-12.0059, 5.9955, 6.0082], [-12.0062, 5.9708, 8.4193], [-9.0336, 8.9867, 3.6143], [-9.0008, 9.0262, 5.9877], [-5.9906, 6.0078, 5.9945], [-5.9495, 6.0366, 8.3779], [-2.9984, 8.9737, 3.6167], [-15.0099, 8.9877, 6.0043], [-15.0048, 8.9952, 8.3978], [-8.9985, 3.0004, 1.2031], [-12.0084, 12.0019, 5.9925], [-12.0187, 11.9745, 8.3857], [-8.9532, 9.0916, 8.3636], [-2.9505, 3.0766, 1.2172], [-6.0071, 12.0015, 5.9779], [-6.012, 12.015, 8.3875], [-15.0633, 14.9645, 8.3728], [-9.0775, 8.9691, 1.2142], [-9.0404, 15.0231, 8.4067], [-3.0428, 9.0111, 1.2066], [-3.9428, 11.0848, 0.0858]]}}, {"defect": "Al interstitial", "stoichiometric": {"effective formation energy, eV": {"r²SCAN": 2.21, "PBEsol": 2.2, "RPBE": 1.82}, "log10 of its share of the sites at 400 °C": {"r²SCAN": -14.0, "PBEsol": -13.9, "RPBE": -11.0}}, "0.2 at.% more Al": {"effective formation energy, eV": {"r²SCAN": 1.99, "PBEsol": 1.98, "RPBE": 1.63}, "log10 of its share of the sites at 400 °C": {"r²SCAN": -13.3, "PBEsol": -13.2, "RPBE": -10.6}}, "0.2 at.% more Cu": {"effective formation energy, eV": {"r²SCAN": 2.44, "PBEsol": 2.43, "RPBE": 2.01}, "log10 of its share of the sites at 400 °C": {"r²SCAN": -14.7, "PBEsol": -14.6, "RPBE": -11.5}}, "r²SCAN relaxation volume": 25.7, "in r²SCAN": {"parts": [{"part": "Al interstitial", "neighbours": {"Al": "2 at 2.42, 1 at 2.48, 2 at 2.66", "Cu": "4 at 2.64"}}], "other atoms far off any site, with that distance": [["Al", 0.83], ["Al", 0.83]]}}, {"defect": "Cu interstitial", "stoichiometric": {"effective formation energy, eV": {"r²SCAN": 1.23, "PBEsol": 1.21, "RPBE": 1.01}, "log10 of its share of the sites at 400 °C": {"r²SCAN": -8.0, "PBEsol": -7.9, "RPBE": -6.4}}, "0.2 at.% more Al": {"effective formation energy, eV": {"r²SCAN": 1.68, "PBEsol": 1.67, "RPBE": 1.4}, "log10 of its share of the sites at 400 °C": {"r²SCAN": -9.4, "PBEsol": -9.3, "RPBE": -7.2}}, "0.2 at.% more Cu": {"effective formation energy, eV": {"r²SCAN": 0.77, "PBEsol": 0.76, "RPBE": 0.63}, "log10 of its share of the sites at 400 °C": {"r²SCAN": -6.6, "PBEsol": -6.5, "RPBE": -5.6}}, "r²SCAN relaxation volume": 17.0, "in r²SCAN": {"parts": [{"part": "Cu interstitial", "neighbours": {"Al": "1 at 2.26, 2 at 2.28, 2 at 2.50", "Cu": "4 at 2.57"}}]}, "structure": {"elements, in order": "Al64Cu33", "positions": [[-5.0307, 3.9501, 0.006], [-4.2425, 10.7617, 2.3995], [-3.978, 0.94, -0.0329], [-5.0638, 2.0304, 2.3997], [-11.0243, 3.9799, 0.0257], [-9.9563, 11.0434, 2.3995], [-9.9068, 0.9129, -0.0768], [-10.6117, 1.7965, 2.3998], [-8.0342, 6.9701, 2.3996], [-6.9327, 14.0503, 4.815], [-6.9219, 3.9603, 2.3996], [-8.0355, 5.0605, 4.8023], [-5.084, 9.9203, -0.0595], [-3.9608, 5.0482, 2.3995], [-3.9809, 6.9641, -0.0181], [-5.0726, 8.027, 2.3996], [-2.0405, 7.0064, 2.3996], [-12.9568, 14.0509, 4.893], [-13.2077, 4.3929, 2.4], [-14.0909, 5.0976, 4.8763], [-11.0542, 9.9735, 0.006], [-9.9355, 5.0687, 2.3998], [-9.9435, 6.9687, -0.0031], [-11.0438, 8.0826, 2.3995], [-11.0543, 9.9739, 4.7929], [-9.9493, 5.0549, 7.1903], [-9.9436, 6.9688, 4.8023], [-11.0515, 8.0542, 7.1934], [-7.998, 12.9635, 2.3997], [-6.9666, 8.0377, 4.8058], [-6.9773, 9.9319, 2.3996], [-8.0402, 11.0236, 4.8173], [-5.084, 9.9203, 4.8588], [-15.969, 5.0369, 7.1988], [-3.9808, 6.964, 4.8174], [-5.052, 8.0451, 7.2056], [-2.4574, 12.5474, 2.3998], [-12.9574, 8.0717, 4.8151], [-12.974, 9.9406, 2.3996], [-14.0644, 11.0263, 4.8323], [-14.0594, 12.9481, 7.2204], [-6.9328, 2.047, -0.0156], [-12.9521, 9.9545, 7.2045], [-8.0355, 5.0604, -0.0031], [-11.0236, 3.9807, 4.7748], [-9.9675, 11.0387, 7.1989], [-9.9069, 12.9167, 4.8762], [-11.0535, 14.047, 7.1923], [-8.0483, 12.9577, 7.1991], [-0.9546, 2.0462, -0.0952], [-6.9591, 9.9524, 7.2055], [-2.0877, 5.0976, -0.0768], [-5.0307, 3.9499, 4.7931], [-15.9508, 11.0568, 7.2079], [-3.978, 12.9435, 4.8324], [-5.0498, 14.0558, 7.2045], [-14.05, 6.956, 7.1991], [-6.9664, 8.0378, -0.0066], [-12.9604, 15.9542, 7.1923], [-8.04, 11.0234, -0.0183], [-8.0583, 6.946, 7.1767], [-0.9539, 8.0715, -0.0156], [-6.9503, 15.956, 7.1934], [-2.0611, 11.0262, -0.033], [-6.0362, 11.9888, 1.1837], [-6.036, 11.9887, 3.6157], [-12.0436, 12.0218, 1.2018], [-12.044, 12.0222, 3.597], [-8.9408, 3.0332, 3.6188], [-8.9951, 15.0101, 6.0016], [-5.9916, 5.9955, 1.1974], [-5.9915, 5.9955, 3.6017], [-2.9823, 2.9606, 3.5971], [-15.009, 14.9997, 6.0011], [-11.9709, 6.0635, 1.1807], [-11.9709, 6.0638, 3.6188], [-11.9973, 6.0095, 6.0016], [-12.0023, 5.994, 8.3866], [-9.0087, 9.0128, 3.6017], [-9.0092, 8.9978, 6.0021], [-6.0066, 5.9951, 6.0021], [-6.0065, 5.9965, 8.3965], [-3.0156, 8.9681, 3.6157], [-15.0122, 9.0035, 6.0115], [-14.9971, 9.0085, 8.3965], [-8.941, 3.0332, 1.1807], [-12.0082, 11.9986, 6.001], [-12.0083, 11.9969, 8.3955], [-9.0076, 8.9979, 8.3965], [-2.9825, 2.9607, 1.2019], [-6.0007, 11.9955, 6.0115], [-5.9956, 12.0107, 8.3965], [-15.0106, 14.9994, 8.3955], [-9.0087, 9.0128, 1.1974], [-9.0103, 15.0052, 8.3866], [-3.0155, 8.968, 1.1837], [-0.8607, 2.1403, 2.3981]]}}], "run_times": ["r²SCAN relaxation of the crystal, and its stresses in each functional, in our DFT code (6 atoms): 61 s on 16 vCPUs (AMD EPYC).", "r²SCAN relaxation in our DFT code, 3 runs (96 to 97 atoms): 8 to 24 s each on 16 vCPUs (AMD EPYC).", "r²SCAN single point, with a search for lower electronic states, in our DFT code, 8 runs (95 to 97 atoms): 22 to 36 s each on one H200.", "PBEsol single point, with a search for lower electronic states, in our DFT code, 8 runs (95 to 97 atoms): 11 to 21 s each on one H200.", "RPBE single point, with a search for lower electronic states, in our DFT code, 8 runs (95 to 97 atoms): 11 to 21 s each on one H200.", "r²SCAN vibrations in our DFT code, 8 runs (95 to 97 atoms): 11 to 360 s each on one H200.", "search for forms on a learned potential, 6 runs (95 to 97 atoms): 24 to 144 s each on 16 vCPUs (AMD EPYC, Intel Xeon).", "r²SCAN single points on proposed structures in our DFT code, 6 runs (95 to 97 atoms): 13 to 37 s each on 16 vCPUs (AMD EPYC).", "r²SCAN relaxation in our DFT code, 5 runs (95 to 97 atoms): 7 to 12 s each on one H200."]}